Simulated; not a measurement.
{"series": "Reactions with AlI3 in the gas: exchange of ligands, by its Al–I, at a precursor's CH2CHCH2", "what_changes": "the precursor, which may be a fragment of one or the product of its earlier exchanges, and may never have been made", "about": "These values are gathered from the members' own records, and the series may have further members that aren't given here. A pair of members is compared in the methods that have both. The methods disagree on it if two put it in opposite orders, each by more than any stated margin, and it's otherwise too close to tell if one is within that margin. Signs are counted likewise. A percentage is null where the mean size is within the margin. Agreement between methods doesn't show that they're right.", "quantities": [{"quantity": "the reaction's enthalpy at 298 K, in kJ/mol", "methods_and_checks": ["Single points in def2-TZVPD in PySCF, on ωB97X-D3(BJ) structures (or in a few cases ωB97X-V's) that the learned potential OrbMol-v2 proposed, with harmonic thermal terms. Each is one reaction of free molecules in the gas, which was listed by rule, and the pair may react faster in another way. Against measurements on small molecules, ωB97M-V missed three of our five marks. Its reaction enthalpies are off by 7 kJ/mol on average (8%) in 27 cases with no transition metal, which passed, and by 20 (24%) in 14 with one, which missed. Its 16 rates of abstraction are off threefold on average, which passed. Its 12 other rates are off twentyfold, and their changes between like cases by 106%, which missed. The worst are its only two of transition metals: Ti(NMe2)4 with NH3 is ten million times too slow, for no known reason, and Fe(CO)4 with H2, which changes spin, 20,000 times too fast. Its 20 activation energies are off by 7 kJ/mol (42%), which missed. In that order CCSD(T), which lacks that Ti case, is off by 6%, 16%, elevenfold, eightfold and 21%. Four more cases have no calculated rate. Nearly all the rates are of silanes and germanes, and none is of Mo, W, Ru, Rh or Ir, nor of an exchange between centres, a silylation, an addition to an oxo or a transfer of O."], "members": [{"member": "Co(CH2CHCH2)(CO)3 + AlI3 → CoI(CO)3 + Al(CH2CHCH2)I2 (CoI(CO)3 as a triplet)", "note": "Its own record has doubts.", "ωB97M-V": 14.5, "PW6B95-D3(BJ)": 22.5, "PBE0-D3(BJ)": 32.1, "r²SCAN-D4": 91.9}, {"member": "Mo(CH2CHCH2)Cp(CO)2 + AlI3 → MoCpI(CO)2 + Al(CH2CHCH2)I2 (Cp is cyclopentadienyl, C5H5)", "ωB97M-V": 117.0, "PW6B95-D3(BJ)": 120.8, "PBE0-D3(BJ)": 125.9, "r²SCAN-D4": 123.7}, {"member": "Ni(CH2CHCH2)Cp + AlI3 → NiCpI + Al(CH2CHCH2)I2 (Cp is cyclopentadienyl, C5H5) (NiCpI as a triplet)", "note": "Its own record has doubts.", "ωB97M-V": 28.2, "PW6B95-D3(BJ)": 27.5, "PBE0-D3(BJ)": 26.2, "r²SCAN-D4": 65.9}, {"member": "Rh(CH2CHCH2)3 + AlI3 → Rh(CH2CHCH2)2I + Al(CH2CHCH2)I2", "note": "Its own record has doubts.", "ωB97M-V": 39.6, "PW6B95-D3(BJ)": 36.5, "PBE0-D3(BJ)": 39.5, "r²SCAN-D4": 47.6}], "agreement": {"margin": 4.0, "all methods": {"on_each_member's_sign": {"agree": 4, "disagree": 0}, "on_each_pair's_order": {"agree": 3, "disagree": 3}}, "PW6B95-D3(BJ) against ωB97M-V": {"on_each_member's_sign": {"agree": 4, "disagree": 0}, "on_each_pair's_order": {"agree": 6, "disagree": 0}, "mean_difference": 2.0, "mean_absolute_difference_as_percent_of_the_mean_size": 7.8, "mean_absolute_difference_in_changes_between_members_as_percent_of_their_mean_size": 11.9}, "PBE0-D3(BJ) against ωB97M-V": {"on_each_member's_sign": {"agree": 4, "disagree": 0}, "on_each_pair's_order": {"agree": 5, "disagree": 1}, "mean_difference": 6.1, "mean_absolute_difference_as_percent_of_the_mean_size": 14.4, "mean_absolute_difference_in_changes_between_members_as_percent_of_their_mean_size": 21.3}, "r²SCAN-D4 against ωB97M-V": {"on_each_member's_sign": {"agree": 4, "disagree": 0}, "on_each_pair's_order": {"agree": 3, "disagree": 3}, "mean_difference": 32.5, "mean_absolute_difference_as_percent_of_the_mean_size": 65.1, "mean_absolute_difference_in_changes_between_members_as_percent_of_their_mean_size": 75.8}}}, {"quantity": "the enthalpy of the fastest path's highest saddle over the free reactants at 298 K, in kJ/mol", "methods_and_checks": ["Single points in def2-TZVPD in PySCF, on ωB97X-D3(BJ) structures (or in a few cases ωB97X-V's) that the learned potential OrbMol-v2 proposed, with harmonic thermal terms. Each is one reaction of free molecules in the gas, which was listed by rule, and the pair may react faster in another way. Against measurements on small molecules, ωB97M-V missed three of our five marks. Its reaction enthalpies are off by 7 kJ/mol on average (8%) in 27 cases with no transition metal, which passed, and by 20 (24%) in 14 with one, which missed. Its 16 rates of abstraction are off threefold on average, which passed. Its 12 other rates are off twentyfold, and their changes between like cases by 106%, which missed. The worst are its only two of transition metals: Ti(NMe2)4 with NH3 is ten million times too slow, for no known reason, and Fe(CO)4 with H2, which changes spin, 20,000 times too fast. Its 20 activation energies are off by 7 kJ/mol (42%), which missed. In that order CCSD(T), which lacks that Ti case, is off by 6%, 16%, elevenfold, eightfold and 21%. Four more cases have no calculated rate. Nearly all the rates are of silanes and germanes, and none is of Mo, W, Ru, Rh or Ir, nor of an exchange between centres, a silylation, an addition to an oxo or a transfer of O."], "members": [{"member": "Mo(CH2CHCH2)Cp(CO)2 + AlI3 → MoCpI(CO)2 + Al(CH2CHCH2)I2 (Cp is cyclopentadienyl, C5H5)", "ωB97M-V": 29.6, "PW6B95-D3(BJ)": 32.3, "PBE0-D3(BJ)": 32.6, "r²SCAN-D4": 45.1}, {"member": "Rh(CH2CHCH2)3 + AlI3 → Rh(CH2CHCH2)2I + Al(CH2CHCH2)I2", "note": "Its own record has doubts.", "ωB97M-V": -47.0, "PW6B95-D3(BJ)": -52.3, "PBE0-D3(BJ)": -47.2, "r²SCAN-D4": -31.6}], "agreement": {"margin": 4.0, "all methods": {"on_each_member's_sign": {"agree": 2, "disagree": 0}, "on_each_pair's_order": {"agree": 1, "disagree": 0}}, "PW6B95-D3(BJ) against ωB97M-V": {"on_each_member's_sign": {"agree": 2, "disagree": 0}, "on_each_pair's_order": {"agree": 1, "disagree": 0}, "mean_difference": -1.3, "mean_absolute_difference_as_percent_of_the_mean_size": 10.4, "mean_absolute_difference_in_changes_between_members_as_percent_of_their_mean_size": 10.4}, "PBE0-D3(BJ) against ωB97M-V": {"on_each_member's_sign": {"agree": 2, "disagree": 0}, "on_each_pair's_order": {"agree": 1, "disagree": 0}, "mean_difference": 1.4, "mean_absolute_difference_as_percent_of_the_mean_size": 4.2, "mean_absolute_difference_in_changes_between_members_as_percent_of_their_mean_size": 4.2}, "r²SCAN-D4 against ωB97M-V": {"on_each_member's_sign": {"agree": 2, "disagree": 0}, "on_each_pair's_order": {"agree": 1, "disagree": 0}, "mean_difference": 15.4, "mean_absolute_difference_as_percent_of_the_mean_size": 40.3, "mean_absolute_difference_in_changes_between_members_as_percent_of_their_mean_size": 0.1}}}]}